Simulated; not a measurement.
{"formula": "FrCl3", "space_group": "Pnma", "property": "Bader charges", "method": {"name": "r²SCAN+rVV10, with Bader's analysis of the density", "program": "our DFT code", "known_error": "In our tests on over 100 crystals, our DFT code's and VASP's mean charges of an element differed by 0.01 e in the median, and by about 0.3 e at most, in perchlorates, where our DFT code's match a calculation with all the electrons."}, "notes": ["Sites are numbered by element in the order of the structure's list, and are given only where an element's atoms differ by 0.05 e or more.", "A Bader charge is not an oxidation state: in a salt it's usually smaller, and in an alloy it also counts how the atoms share the space.", "Our own script averages the atoms' charges, and gives any maximum of the density on a bond between two like atoms of a non-metal or metalloid to those atoms.", "The values leave out spin–orbit coupling.", "The remaining notes are on the crystal's structure and ground state.", "Nearly all the compounds of Fr from which the hull is built are copies of like elements' compounds, so a missing competing phase is likelier than usual.", "DFT overbinds the Cl₃⁻ ion. In our test of the free ion, Cl⁻ and Cl₂ bind by 1.07 eV in CCSD(T), but by 1.50 in r²SCAN and 1.29 in HSE06. So a crystal that holds it can seem more stable than it is, by about that difference for each ion. In our tests on three salts of Br₃⁻ and I₃⁻, which are measured from the solid halogens, r²SCAN and HSE06 differed by under 0.1 eV, against 0.6 to 0.7 for those of F₃⁻.", "The gap of a halide in r²SCAN+rVV10 is typically 25 to 35% too narrow, by our tests."], "structure": {"cell": {"a": 8.868, "b": 6.401, "c": 9.634}, "sites": [["Fr", "4c", 0.1966, 0.25, 0.0531], ["Cl", "4c", 0.1067, 0.25, 0.5794], ["Cl", "4c", 0.2983, 0.25, 0.3998], ["Cl", "4c", 0.4399, 0.25, 0.7508]], "relaxed_in": "r²SCAN+rVV10", "starting_structure": "a guess, made by putting other elements into another crystal's structure, with its cell estimated from like compounds, by learned potentials and a fit to DFT's volumes"}, "values": {"mean_charges_e": {"Fr": 0.89, "Cl": -0.3}, "charges_of_unlike_sites_e": {"Cl1": -0.05, "Cl2": -0.53, "Cl3": -0.31}, "mean_basin_volumes_Å3": {"Fr": 41.3, "Cl": 30.8}}, "ground_state": {"method": "r²SCAN+rVV10", "program": "our DFT code", "energy_above_hull_meV_per_atom": 0, "magnetic_order": "none"}, "notes_on_the_results": {"notes": ["The basins leave out 2% of the cell, where the density is under 0.001 electrons per bohr³."]}, "run_times": {"this_property": ["Our DFT code, r²SCAN+rVV10 single point with Bader charges (16 atoms, 72 k-points): 26 s on 16 vCPUs (Intel Xeon)."]}}